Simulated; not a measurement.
{"formula": "Sr6TiO8", "space_group": "Fm-3m", "property": "surface energy and band edges", "of": {"face": "(5 1 1)", "terminations": ["half a plane of O, with Sr3TiO2 at 0.39 Å beneath it as cut", "half a plane of O, with O at 0.09 Å beneath it as cut"]}, "method": {"name": "r²SCAN on a slab", "program": "dft"}, "notes": ["The cut leaves half of one plane on each side, and a face that ends in a whole plane can have very different values.", "The cut breaks 16.1 Sr–O (2.51 to 2.55 Å) and 2.3 Ti–O (2.04 Å) bonds per nm², for the two new faces together.", "The slab's two sides differ, so its energy and stress are their means, and any pair of numbers is in the order of the terminations.", "The slab is bare and stoichiometric. A learned potential (PET-OMat) chose its cut.", "The remaining notes are on the crystal's structure and ground state.", "In a wide-gap oxide of Ti, V, Nb, Ta, Mo or W, the gap in r²SCAN is typically 0 to 15% below the measured edge of absorption, by our tests."], "caution": "Some of these results are doubtful; see the notes after them.", "values": {"mean_surface_energy_J_per_m2": null, "ionisation_energy_eV": null, "electron_affinity_eV": null}, "structure": {"cell": {"a": 10.024}, "sites": [["Sr", "24d", 0, 0.25, 0.25], ["Ti", "4a", 0, 0, 0], ["O", "8c", 0.25, 0.25, 0.25], ["O", "24e", 0.203, 0, 0]], "relaxed_in": "r²SCAN", "starting_structure": "a guess, made by putting other elements into a structure that a learned potential had relaxed, and scaling its cell", "slab": {"atoms": 135, "thickness_A": 17.4, "surface_cell": {"a": 7.09, "b": 18.75, "gamma": 100.9}}}, "ground_state": {"method": "r²SCAN", "program": "dft", "energy_above_hull_meV_per_atom": 74, "magnetic_order": "none"}, "notes_on_the_results": {"notes": ["As cut, the slab has an electric field inside, from a polar cut or from charge that passes between its sides, and it wasn't relaxed. Another termination of this face needn't have one. Such a field tilts a slab's levels, and makes its energy depend on its thickness. So its figures are unreliable, and none is given as a value."], "on_the_method": {"known_error": "None applies, since it gives no value."}}, "run_times": {"this_property": ["The learned potential PET-OMat, first guess at the structure, which DFT may not use (15 atoms): 10 s on 4 vCPUs (AMD EPYC).", "The learned potential PET-OMat, screening and relaxations of candidate slabs, 2 runs (at most 128 atoms): 63 s (1 face) and 4.1 min (8 faces) on 16 vCPUs (AMD EPYC).", "r²SCAN single point, 8 runs: from 10 s (60 atoms, 9 k-points, cell with vacuum) to 20 min (135 atoms, 24 k-points, cell with vacuum) on 16 vCPUs, summing to 30 min.", "r²SCAN single point, 4 runs: from 6 s (15 atoms, 45 k-points) to 60 s (45 atoms, 9 k-points, cell with vacuum) on 4 vCPUs (Intel Xeon), summing to 2.2 min.", "r²SCAN relaxation in a fixed cell, 2 runs (9 k-points, cell with vacuum, 6 steps): 30 s (45 atoms) and 36 s (60 atoms) on 16 vCPUs (Intel Xeon).", "r²SCAN single point with band energies (60 atoms, 9 k-points, bands at 10 k-points, cell with vacuum): 18 s on 16 vCPUs (AMD EPYC).", "r²SCAN single point with band energies (15 atoms, 3×3×3 k-mesh, bands at 1 k-point): 4 s on 4 vCPUs (Intel Xeon).", "HSE06 single point with band energies (15 atoms, 3×3×3 k-mesh, bands at 1 k-point): 13 s on 16 vCPUs (AMD EPYC).", "HSE06 single point (45 atoms, 4 k-points, cell with vacuum): 18 s on 16 vCPUs (AMD EPYC).", "Together these used 10 vCPU-hours.", "These runs were for 3 cuts of its faces together."]}}